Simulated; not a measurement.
{"title": "Electromigration barriers: the Al antisite with a vacancy in Al3Sc", "crystal": {"formula": "Al3Sc", "structure": "L12", "space group": "Pm-3m (221)", "r²SCAN conventional cell's edges in Å, and its angles": [4.087, 4.087, 4.087, 90.0, 90.0, 90.0]}, "method": "Plane-wave PAW DFT in our DFT code, in a periodic cell of 108 sites, at the perfect crystal's lattice at 0 K, with no spin–orbit coupling or zero-point energy. The learned potential PET-MAD proposed the starting structures, and gives none of the values. Structures and vibrations are r²SCAN's, without spin, with 0.25 eV of Gaussian smearing and k-points about 0.26 Å⁻¹ apart. Energies are single points on an interpolated mesh that is three times as fine, extrapolated from 0.15 eV of smearing to none, each with a search for lower electronic and magnetic states at 0.36 Å⁻¹. PBEsol and RPBE take those structures, scaled to their own volumes of the crystal. The smooth cutoff's middle is 360 eV in r²SCAN and 360 eV in the others. Each energy is corrected to zero pressure, by r²SCAN's stress and bulk modulus. The vibrations of form 2 were run separately, in 2 minutes on an H100, and aren't among its listed runs.", "lab_check": "This method missed its lab check. The main method differed from the measured values of 12 energies of vacancies' formation and migration by 12% on average; 5 elements' activation energies of self-diffusion by 3% on average; 5 elements' diffusion coefficients at high temperatures by a factor of 6.9 on average (all too low); 7 tracers' activation energies in compounds by 27% on average (5 too high); and 4 tracers' diffusion coefficients in compounds by a factor of 110 on average (all too low). Those are in Al, Co, Cu, Mo, MoSi2, Ni2Si, Ni3Al, NiAl, TiAl and W, and we found no firm value for Ru, Rh or Ir. Only the compounds' tracers were outside our limits. Compounds were taken as exactly stoichiometric, though a slight excess of one element can move their energies by more than these misses.", "our_tests": "In r²SCAN, in five or six crystals of high symmetry, cells of over twice the size moved 24 single defects' formation energies by 2% on average (0.13 eV at most), and 10 vacancies' barriers by 2% (0.08 eV). One of those cells' 9 searches for an interstitial missed its lowest form, by 0.2 eV. Denser k-points moved such energies by under 1% on average, and prefactors by up to threefold. A second search, on another potential, repeated 20 of 20 defects' barriers, and VASP's single points differed on 13 by under 1% on average (0.04 eV at most). A search can still miss a lower form or route. ", "about": "As this defect travels it carries 1 Al atom with it and 2 Sc atoms the other way. A migration barrier is the highest saddle of the lowest route found on which the defect advances without end, over the lowest form that has the same atoms, which needn't lie on that route. How much it carries depends on its number too, so the activation energy adds its formation energy, with atoms taken from or given to the bulk. That is an effective energy at 300 °C, with the chemical potentials that the bulk's single defects set at the exact composition. Rates are from classical harmonic transition-state theory, with the forms in equilibrium with each other, and are poor for barriers under about 0.15 eV. All methods use r²SCAN's vibrations of all the free atoms, in which any mode under 1.0 THz counts as that, but for a saddle's unstable one. Diffusion is that of a walk on the listed hops. A hop with no prefactor of its own takes that of r²SCAN's limiting one, and a form with no vibrations of its own takes the entropy of r²SCAN's lowest. The walk's count of parallel paths can be threefold off. The temperatures stand for a working chip, an accelerated test and the hottest step in making its wiring, at zero pressure. The current's force isn't calculated here. Lengths are in Å, volumes in Å³, charges in e and moments in μB. Bader charges are rough, and are left out where the program found their basins unstable.", "search": {"about": "The potential tried hops of near atoms of either element into an empty site, and of two in a chain where one alone fell back. The defect had to stay within about 5 Å across, with at most three further misplaced atoms or empty sites. It sought no saddle over 7 eV. r²SCAN screened the likely hops by single points, and refined the lowest routes by climbing-image elastic bands.", "on the potential": {"forms": 32, "elastic bands": 51}, "in r²SCAN": {"single points": 18, "relaxations": 8, "elastic bands": 7}}, "effective formation energy of its lowest form, eV": {"r²SCAN": 3.09, "PBEsol": 2.99, "RPBE": 2.62, "spread": "0.46 eV, or 16% of their mean size"}, "binding energy of form 1 against its parts far apart (Sc vacancy and Al on Sc's site), in eV, positive if bound": {"r²SCAN": 0.01, "PBEsol": 0.01, "RPBE": -0.01}, "supercell": [[12.2599, 0.0, 0.0], [0.0, 12.2599, 0.0], [0.0, 0.0, 12.2599]], "perfect crystal, in r²SCAN": {"Al": {"mean Bader charge": -0.42, "mean Bader volume": 18.9}, "Sc": {"mean Bader charge": 1.26, "mean Bader volume": 11.5}}, "forms, with energies over each method's lowest": [{"form": 1, "energy, eV": {"r²SCAN": 0.0, "PBEsol": 0.0, "RPBE": 0.01}, "in r²SCAN": {"parts": [{"part": "Sc vacancy", "neighbours": {"Al": "4 at 2.79, 4 at 2.81, 4 at 2.84"}, "neighbours in the perfect cell": {"Al": "12 at 2.89"}, "neighbours' mean Bader charges": {"Al": -0.28}}, {"part": "Al on Sc's site", "neighbours": {"Al": "8 at 2.82, 4 at 2.86"}, "Bader charge": 0.23, "Bader volume": 15.2}], "the parts' distances from each other, from an antisite's lattice site": [4.09], "structure": {"elements, in order": "Al82Sc25", "positions": [[-0.0002, 1.9857, 2.057], [1.9846, 0.0003, 2.0562], [1.9968, 1.9967, 0.0131], [0.0, 1.9889, 6.0733], [1.9889, -0.0001, 6.0729], [1.9749, 1.9747, 4.074], [-0.0001, 1.9931, 10.2642], [1.9924, 0.0001, 10.2649], [2.0235, 2.0231, 8.1701], [-0.0002, 6.1299, 2.0478], [2.0257, 4.0749, 2.0448], [2.0513, 6.13, 0.0015], [0.0001, 6.1298, 6.1326], [2.0335, 4.0748, 6.1198], [2.0459, 6.1297, 4.0865], [0.0002, 6.1301, 10.2075], [2.0354, 4.0749, 10.2243], [2.0427, 6.13, 8.1688], [-0.0001, 10.2751, 2.056], [2.0255, 8.1855, 2.0445], [1.9959, 10.2639, 0.0132], [-0.0001, 10.2707, 6.073], [2.0334, 8.1852, 6.1195], [1.9743, 10.2857, 4.0738], [0.0, 10.2673, 10.2651], [2.0352, 8.1851, 10.2247], [2.0232, 10.2367, 8.1703], [4.0746, 2.0256, 2.0445], [6.1299, -0.0002, 2.0475], [6.1297, 2.0509, 0.0013], [4.0747, 2.033, 6.1198], [6.1299, -0.0001, 6.1325], [6.1301, 2.0457, 4.0866], [4.0749, 2.0348, 10.2245], [6.1301, -0.0002, 10.208], [6.13, 2.0421, 8.1689], [4.0831, 6.1296, 2.0437], [6.13, 4.0831, 2.0435], [6.1299, 6.1299, -0.0019], [4.0797, 6.1299, 6.1289], [6.13, 4.0795, 6.1292], [6.1299, 6.1297, 4.0827], [4.0843, 6.1299, 10.214], [6.1299, 4.0843, 10.214], [6.1298, 6.1301, 8.1735], [4.0744, 10.2345, 2.0444], [6.13, 8.1768, 2.0437], [6.1298, 10.2088, 0.0016], [4.0747, 10.2268, 6.1194], [6.1299, 8.1804, 6.1288], [6.1301, 10.2142, 4.0868], [4.0749, 10.2248, 10.2249], [6.1299, 8.1757, 10.2142], [6.13, 10.2174, 8.1688], [8.1849, 2.0257, 2.0447], [10.2753, 0.0003, 2.0572], [10.2622, 1.9979, 0.0129], [8.185, 2.0332, 6.1199], [10.2709, 0.0, 6.073], [10.2846, 1.9754, 4.0743], [8.1848, 2.0351, 10.2243], [10.267, -0.0001, 10.2643], [10.2364, 2.0233, 8.1701], [8.1769, 6.1298, 2.0435], [10.234, 4.0749, 2.0449], [10.2086, 6.13, 0.0015], [8.1803, 6.1299, 6.1291], [10.2265, 4.0749, 6.1199], [10.2141, 6.1298, 4.0868], [8.1756, 6.13, 10.2141], [10.2246, 4.0752, 10.2242], [10.2175, 6.1301, 8.1688], [8.1851, 10.2342, 2.0447], [10.2344, 8.1853, 2.0447], [10.2635, 10.2627, 0.0131], [8.1852, 10.2266, 6.1194], [10.2267, 8.1851, 6.1195], [10.2853, 10.2851, 4.0738], [8.1849, 10.2244, 10.2247], [10.2249, 8.185, 10.2245], [10.2368, 10.2364, 8.1703], [-0.0014, 0.0016, 0.061], [0.0, -0.0001, 8.1552], [0.0, 4.1213, -0.0026], [0.0, 4.0969, 4.0871], [0.0002, 4.0831, 8.1755], [0.0001, 8.1384, -0.0024], [0.0002, 8.1623, 4.0871], [0.0002, 8.1767, 8.1752], [4.1208, -0.0001, -0.0024], [4.0975, 0.0001, 4.0868], [4.0832, -0.0003, 8.1754], [4.0778, 4.0777, 0.0072], [4.0789, 4.0781, 4.0788], [4.0697, 4.0691, 8.1705], [4.0779, 8.182, 0.0075], [4.0786, 8.1813, 4.0783], [4.0695, 8.1908, 8.1705], [8.1392, -0.0001, -0.0023], [8.1629, 0.0001, 4.0868], [8.1769, -0.0004, 8.1756], [8.1822, 4.0775, 0.0071], [8.1811, 4.0787, 4.0789], [8.1903, 4.0694, 8.1706], [8.182, 8.1823, 0.0075], [8.1813, 8.181, 4.0786], [8.1905, 8.1905, 8.1705]]}}}, {"form": 2, "energy, eV": {"r²SCAN": 0.01, "PBEsol": 0.0, "RPBE": 0.0}, "in r²SCAN": {"parts": ["Sc vacancy", "Al on Sc's site"], "the parts' distances from each other, from an antisite's lattice site": [5.78], "its vibrations' entropy over form 1's, with thermal expansion, in k": 0.1, "its share of these defects at 300 °C": 0.66}}, {"form": 3, "energy, eV": {"r²SCAN": 1.39, "PBEsol": 1.25, "RPBE": 1.17}, "in r²SCAN": {"parts": ["Al vacancy", "Al on Sc's site", "Al on Sc's site"], "the parts' distances from each other, from an antisite's lattice site": [2.89, 2.89, 4.09]}}, {"form": 4, "energy, eV": {"r²SCAN": 1.52, "PBEsol": 1.4, "RPBE": 1.29}, "in r²SCAN": {"parts": ["Al vacancy", "Al on Sc's site", "Al on Sc's site"], "the parts' distances from each other, from an antisite's lattice site": [2.89, 5.01, 4.09]}}, {"form": 5, "energy, eV": {"r²SCAN": 1.57, "PBEsol": 1.43, "RPBE": 1.32}, "in r²SCAN": {"parts": ["Al vacancy", "Al on Sc's site", "Al on Sc's site"], "the parts' distances from each other, from an antisite's lattice site": [2.89, 5.01, 5.78]}}, {"form": 6, "energy, eV": {"r²SCAN": 2.66, "PBEsol": 2.52, "RPBE": 2.3}, "in r²SCAN": {"parts": ["Sc vacancy", "Al on Sc's site", "Al on Sc's site", "Sc on Al's site"], "the parts' distances from each other, from an antisite's lattice site": [4.09, 5.78, 2.89, 4.09, 2.89, 5.01]}}, {"form": 7, "energy, eV": {"r²SCAN": 2.66, "PBEsol": 2.52, "RPBE": 2.3}, "in r²SCAN": {"parts": ["Sc vacancy", "Al on Sc's site", "Al on Sc's site", "Sc on Al's site"], "the parts' distances from each other, from an antisite's lattice site": [4.09, 4.09, 2.89, 5.78, 2.89, 5.01]}}, {"form": 8, "energy, eV": {"r²SCAN": 3.54, "PBEsol": 3.25, "RPBE": 3.0}, "in r²SCAN": {"parts": ["Al vacancy", "Al on Sc's site", "Al on Sc's site", "Al on Sc's site", "Sc on Al's site"], "the parts' distances from each other, from an antisite's lattice site": [2.89, 2.89, 5.01, 4.09, 4.09, 5.78, 2.89, 4.09, 2.89, 5.01]}}], "hops, with energies likewise": [{"hop": 1, "from form": 4, "to form": 3, "moves": ["Al goes 2.86 Å along about ⟨011⟩, from Al's site to Al's site"], "saddle, eV": {"r²SCAN": 2.38, "PBEsol": 2.15, "RPBE": 2.01}}, {"hop": 2, "from form": 5, "to form": 5, "moves": ["Al goes 2.85 Å along about ⟨01-1⟩, from Al's site to Al's site"], "saddle, eV": {"r²SCAN": 2.57, "PBEsol": 2.36, "RPBE": 2.18}}, {"hop": 3, "from form": 5, "to form": 5, "moves": ["Al goes 2.87 Å along about ⟨011⟩, from Al's site to Al's site"], "saddle, eV": {"r²SCAN": 2.54, "PBEsol": 2.29, "RPBE": 2.14}}, {"hop": 4, "from form": 6, "to form": 4, "moves": ["Sc goes 2.66 Å along about ⟨1-10⟩, from Al's site to Sc's site"], "saddle, eV": {"r²SCAN": 3.15, "PBEsol": 2.98, "RPBE": 2.74}}, {"hop": 5, "from form": 7, "to form": 5, "moves": ["Sc goes 2.59 Å along about ⟨110⟩, from Al's site to Sc's site"], "saddle, eV": {"r²SCAN": 3.17, "PBEsol": 2.98, "RPBE": 2.74}}, {"hop": 6, "from form": 8, "to form": 6, "moves": ["Al goes 2.37 Å along about ⟨110⟩, from Sc's site to Al's site"], "saddle, eV": {"r²SCAN": 3.6, "PBEsol": 3.28, "RPBE": 3.02}, "r²SCAN Vineyard prefactor from form 1, THz": 130.0}, {"hop": 7, "from form": 7, "to form": 8, "moves": ["Al goes 2.35 Å along about ⟨1-10⟩, from Al's site to Sc's site"], "saddle, eV": {"r²SCAN": 3.61, "PBEsol": 3.29, "RPBE": 3.03}, "r²SCAN Vineyard prefactor from form 1, THz": 150.0}], "directions": {"in any direction": {"the hops in one period of r²SCAN's route, each in some orientation and sense": [7, 6, 4, 1, 1, 4, 6, 7, 5, 2, 3, 5], "limiting hop": {"r²SCAN": 7, "PBEsol": 7, "RPBE": 7}, "migration barrier, eV": {"r²SCAN": 3.61, "PBEsol": 3.29, "RPBE": 3.03, "spread": "0.58 eV, or 18% of their mean size"}, "form 1 isn't on this route, whose barrier from its own lowest form is, in eV": {"r²SCAN": 2.22, "PBEsol": 2.04, "RPBE": 1.86}, "activation energy, with its formation, eV": {"r²SCAN": 6.69, "PBEsol": 6.28, "RPBE": 5.65, "spread": "1.04 eV, or 17% of their mean size"}, "r²SCAN migration volume": 11.4, "rates": {"r²SCAN unstable mode, i THz": 2.7, "r²SCAN Vineyard prefactor from form 1, in the fixed cell, THz": 150.0, "prefactor with thermal expansion, as used, THz": 3700.0, "prefactor in a method with another limiting hop or lowest form, from r²SCAN's vibrations of those, with thermal expansion, as used, THz": {"PBEsol": 3300.0, "RPBE": 3300.0}, "log10 of the passages over one such saddle each way, per second, over the number of defects in the lowest form": {"100 °C": {"r²SCAN": -33.1, "PBEsol": -28.9, "RPBE": -25.4, "spread": 7.7}, "300 °C": {"r²SCAN": -16.1, "PBEsol": -13.4, "RPBE": -11.1, "spread": 5.0}, "400 °C": {"r²SCAN": -11.4, "PBEsol": -9.1, "RPBE": -7.1, "spread": 4.3}}}, "log10 of the defect's own diffusion coefficient at 300 °C, in cm²/s": {"r²SCAN": -31.9, "PBEsol": -29.1, "RPBE": -26.8}, "limiting saddle, in r²SCAN": {"moving atoms": [{"element": "Al", "off the straight line": 0.04, "neighbours": {"Al": "1 at 2.61, 1 at 2.63, 1 at 2.64, 1 at 2.66, 1 at 2.90, 1 at 3.18", "Sc": "1 at 2.86"}}], "structure": {"elements, in order": "Al82Sc25", "positions": [[-0.0445, 2.0314, 1.8819], [1.9893, -0.0198, 1.9922], [2.0196, 2.0237, 0.0126], [-0.0326, 2.0485, 6.2076], [1.9906, -0.0029, 6.126], [-0.288, 3.8423, 4.0567], [0.0055, 2.0014, 10.2729], [2.0293, 0.0044, 10.2628], [2.0276, 2.035, 8.1681], [0.005, 6.0805, 2.0766], [1.9757, 4.0863, 2.0691], [2.0503, 6.1211, 0.0184], [0.0084, 6.0755, 6.1041], [1.9681, 4.0613, 6.076], [1.9817, 6.0406, 4.0885], [-0.0036, 6.1511, 10.2088], [2.0576, 4.0846, 10.2227], [2.0384, 6.1174, 8.1507], [-0.0014, 10.2811, 2.026], [2.0197, 8.1852, 2.0537], [2.0236, 10.2512, 0.0184], [0.0047, 10.2814, 6.1158], [2.0276, 8.1827, 6.1156], [1.9439, 10.3791, 4.0745], [0.0066, 10.2434, 10.2756], [2.048, 8.1769, 10.2259], [2.04, 10.2322, 8.1735], [4.0451, 2.0362, 2.0561], [6.1449, 0.0122, 2.0477], [6.1289, 2.0597, 0.0138], [4.0248, 2.0399, 6.0972], [6.1447, 0.0078, 6.1337], [6.1779, 2.0423, 4.0878], [4.0857, 2.0438, 10.2221], [6.1242, -0.0035, 10.2073], [6.1283, 2.0472, 8.1575], [4.078, 6.1245, 2.0538], [6.1378, 4.0834, 2.0418], [6.1273, 6.1409, 0.0102], [4.0709, 6.1207, 6.1187], [6.1361, 4.0797, 6.131], [6.1501, 6.1409, 4.0835], [4.0867, 6.137, 10.2123], [6.1238, 4.0988, 10.2106], [6.1268, 6.1354, 8.162], [4.0854, 10.2358, 2.0382], [6.1328, 8.1783, 2.0588], [6.1282, 10.2027, 0.0108], [4.0819, 10.2287, 6.1307], [6.1331, 8.181, 6.1183], [6.1622, 10.2223, 4.0912], [4.0778, 10.2132, 10.2234], [6.1246, 8.1709, 10.2123], [6.1294, 10.2107, 8.1589], [8.2239, 2.0446, 2.0306], [10.2185, -0.0179, 1.8752], [10.2393, 2.0246, -0.0372], [8.2242, 2.0449, 6.1338], [10.2165, -0.0158, 6.2302], [11.4838, 0.6974, 4.0438], [8.1532, 2.0473, 10.2249], [10.2413, -0.0013, 10.2798], [10.2313, 2.035, 8.218], [8.1894, 6.1247, 2.0557], [10.2222, 4.084, 1.985], [10.2068, 6.1333, 0.015], [8.1952, 6.1233, 6.1203], [10.2351, 4.0829, 6.1718], [10.2802, 6.082, 4.0905], [8.1686, 6.1409, 10.2125], [10.1963, 4.0905, 10.2238], [10.221, 6.1305, 8.1543], [8.1888, 10.2395, 2.0434], [10.2557, 8.1811, 2.0477], [10.2421, 10.234, -0.0015], [8.1916, 10.2311, 6.1265], [10.2494, 8.1825, 6.1227], [10.3249, 10.3002, 4.0775], [8.1785, 10.2124, 10.2265], [10.2167, 8.1812, 10.2269], [10.2282, 10.2197, 8.1938], [0.0206, -0.0279, -0.0169], [0.0004, -0.019, 8.2359], [-0.0087, 4.1466, -0.0741], [1.7937, 1.9627, 4.0357], [-0.0071, 4.0969, 8.2499], [0.0059, 8.1375, -0.0051], [0.0162, 8.1878, 4.0897], [0.0071, 8.1778, 8.1877], [4.1365, 0.0025, -0.0156], [4.1435, -0.0213, 4.0872], [4.0924, 0.0043, 8.1872], [4.0952, 4.092, -0.0064], [4.1361, 4.0972, 4.0772], [4.0774, 4.0757, 8.1763], [4.0734, 8.1711, 0.0236], [4.0701, 8.1963, 4.0817], [4.0631, 8.1778, 8.1551], [8.1167, 0.0027, -0.0209], [8.2375, 0.0234, 4.0871], [8.1646, 0.0032, 8.198], [8.1544, 4.099, -0.0091], [8.2084, 4.0689, 4.0815], [8.1725, 4.0821, 8.1818], [8.1846, 8.1729, 0.0255], [8.2073, 8.191, 4.082], [8.1993, 8.1823, 8.1559]]}}}}, "for reference, copper's vacancy, calculated alike": {"migration barrier, eV": {"r²SCAN": 0.81, "PBEsol": 0.82, "RPBE": 0.69}, "activation energy, with its formation, eV": {"r²SCAN": 1.96, "PBEsol": 2.07, "RPBE": 1.68}}, "run_times": ["r²SCAN relaxation of the crystal, and its stresses in each functional, in our DFT code (4 atoms): 18 s on 16 vCPUs (AMD EPYC).", "r²SCAN relaxation in our DFT code (108 atoms): 10 s on one H200.", "r²SCAN single point, with a search for lower electronic states, in our DFT code, 16 runs (107 to 108 atoms): 13 to 24 s each on one H200.", "PBEsol single point, with a search for lower electronic states, in our DFT code, 16 runs (107 to 108 atoms): 11 to 18 s each on one H200.", "RPBE single point, with a search for lower electronic states, in our DFT code, 16 runs (107 to 108 atoms): 11 to 17 s each on one H200.", "r²SCAN vibrations in our DFT code, 5 runs (107 to 108 atoms): 8 to 352 s each on one H200.", "search for forms and paths on a learned potential (107 atoms): 536 s on 16 vCPUs (AMD EPYC).", "r²SCAN single points on proposed structures in our DFT code, 3 runs (107 atoms): 71 to 76 s each on 16 vCPUs (AMD EPYC).", "r²SCAN relaxation in our DFT code, 8 runs (107 atoms): 17 to 26 s each on 16 vCPUs (AMD EPYC).", "r²SCAN climbing-image elastic band in our DFT code, 7 runs (107 atoms): 14 to 19 s each on one H200."]}